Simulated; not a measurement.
{"formula": "Ba2TaSe2S2", "space_group": "I4/mmm", "property": "Bader charges", "method": {"name": "r²SCAN+rVV10, with Bader's analysis of the density", "program": "our DFT code", "known_error": "In our tests on over 100 crystals, our DFT code's and VASP's mean charges of an element differed by 0.01 e in the median, and by about 0.3 e at most, in perchlorates, where our DFT code's match a calculation with all the electrons."}, "notes": ["A Bader charge is not an oxidation state: in a salt it's usually smaller, and in an alloy it also counts how the atoms share the space.", "Our own script averages the atoms' charges, and gives any maximum of the density on a bond between two like atoms of a non-metal or metalloid to those atoms.", "Electrons between the atoms, as in an electride, count as an atom's unless the density has a maximum there.", "The values leave out spin–orbit coupling.", "The remaining notes are on the crystal's structure and ground state.", "r²SCAN+rVV10 can give a metal moments that are too large, or that the real one lacks, and can choose the wrong order."], "values": {"mean_charges_e": {"Ba": 1.48, "Ta": 1.95, "Se": -1.25, "S": -1.21}, "mean_basin_volumes_Å3": {"Ba": 26.5, "Ta": 12.8, "Se": 37.5, "S": 24.0}}, "structure": {"cell": {"a": 4.805, "c": 16.368}, "sites": [["Ba", "4e", 0, 0, 0.3607], ["Ta", "2a", 0, 0, 0], ["Se", "4e", 0, 0, 0.1635], ["S", "4c", 0, 0.5, 0]], "relaxed_in": "r²SCAN+rVV10", "starting_structure": "a guess, made by putting other elements into another crystal's structure, and relaxing or resizing it with learned potentials"}, "ground_state": {"method": "r²SCAN+rVV10", "program": "our DFT code", "energy_above_hull_meV_per_atom": 16, "magnetic_order": "antiferromagnetic"}, "run_times": {"this_property": ["Our DFT code, r²SCAN+rVV10 single point with Bader charges (14 atoms, 256 k-points, spin-polarised): 51 s on 16 vCPUs (AMD EPYC)."]}}